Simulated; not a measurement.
{"material": "P2₁/m V₂O₅(001) on I4/mmm Th₂N₂Te(101)", "family": "junctions of semiconductors and insulators", "design": {"substrate": "Th2N2Te", "film": "V2O5", "fit": 1}, "method": "One abrupt interface between two stoichiometric slabs in vacuum, at 0 K, with the film strained to the substrate. Indices are on the axes of each space group's standard setting. Each crystal was relaxed beforehand in r²SCAN+rVV10 in VASP. The learned potential PET-MAD ranked its faces and endings, and with D3 chose the arrangement, and but for magnetic metals and some other magnets set the film's thinning and inner displacements and each slab's far face, which DFT holds as they are. r²SCAN+rVV10 in our DFT code (PAW, 480 eV, dipole correction) relaxed up to 6 Å on each side of the interface, and the same atoms of each slab alone, for up to three pairs of endings. The values are those of the pair with the highest work of separation less the cost of its two cuts, which is the potential's less what the bare slabs gain in DFT. Band edges are those of the unstrained bulk crystals in HSE06, plus any spin–orbit shift from r²SCAN in VASP, lined up by the atoms' potentials in each slab's middle, and followed to the interface along any field there.", "check_against_measurements": {"summary": "The valence offsets were compared with published measurements on 103 pairs, whatever face was measured, and the conduction offsets on 40, many of them derived from measured gaps. They were 0.91 and 0.93 eV off (root mean square). Half of the valence offsets were within 0.38 eV, but 19 missed by over 1 eV, and the worst by 3.9 eV. Sorted afterwards, those with a face that is said to be made neutral by a partly filled plane, or with a warning of a field, did no better than predicting no change, and those with a gap of over 6 eV were about 1.2 eV off. The work and the dipole are unchecked. About a fifth of the library was added after this comparison: most of its magnets, ordered alloys and semimetals, every crystal of over 24 atoms, and those with Pr, Nd or a noble gas.", "properties": {"valence offset": {"bar": "missed, with a mean error in a change of 0.92 eV, against a bar of 0.35 and 1.76 for predicting no change", "least_change_taken_as_resolved": "0.95 eV"}, "conduction offset": {"bar": "missed, with a mean error in a change of 0.70 eV, against a bar of 0.35 and 1.42 for predicting no change", "least_change_taken_as_resolved": "0.95 eV"}}}, "known_limit": "Our DFT code often warns that a k-mesh, which is shifted off Γ, lacks the crystal's symmetry. For 107 bulk crystals with that warning, the HSE06 gaps were within 0.1 eV of VASP's. Its effect on the slabs is untested.", "warnings": ["Nothing tests how far the two crystals would react in time, or whether this interface could be grown. Other faces, endings or oxygen contents can give very different values."], "caution": "Some of these results are doubtful; see the notes after them.", "substrate": {"formula": "Th2N2Te", "space_group": "I4/mmm", "lattice_lengths_A": [4.096, 4.096, 13.086], "face": "(101)", "cells_in_the_ending": 1, "outer_planes_before_relaxing": "Th, N at 0.3 Å, Te at 1.3 Å, N at 2.3 Å", "on_the_relaxed_bare_face": "each element's outermost atom lies at a depth of 0.0 Å for Th, 0.1 Å for N and 1.1 Å for Te", "hse06_gap_eV": 2.05, "r2scan_rvv10_gap_without_spin_orbit_coupling_eV": 1.98, "spin_orbit_coupling_included": true, "bare_ionisation_energy_eV": 3.19, "bare_electron_affinity_eV": 1.14}, "film": {"formula": "V2O5", "space_group": "P2_1/m", "lattice_lengths_A": [6.248, 3.549, 6.996], "face": "(001)", "cells_in_the_ending": 1, "outer_planes_before_relaxing": "O, VO at 1.5 Å, O₂ at 2.2 Å, V at 2.8 Å", "on_the_relaxed_bare_face": "each element's outermost atom lies at a depth of 0.0 Å for O and 1.5 Å for V", "note": "The lattice lengths are the unstrained crystal's, and the bare levels the strained film's.", "hse06_gap_eV": 2.83, "r2scan_rvv10_gap_without_spin_orbit_coupling_eV": 1.75, "spin_orbit_coupling_included": false, "bare_ionisation_energy_eV": 9.77, "bare_electron_affinity_eV": 6.94}, "fit": "4 cells of V₂O₅(001) on 3 of Th₂N₂Te(101), with [120] along [1-3-1], in 84.3 Å² and 243 atoms; the film is strained by −1.7% and −3.4% in the plane and +4.5% along its normal", "values": {"valence_offset_eV": -2.91, "conduction_offset_eV": -2.12, "work_of_separation_J_per_m2": 0.93, "shortest_distance_across_A": 2.45, "interface_dipole_eV": 3.67, "alignment": "a broken gap (type III), with the lower conduction edge in V₂O₅ and the higher valence edge in Th₂N₂Te"}, "standard_errors": {"valence_offset_eV": 0.2, "conduction_offset_eV": 0.2, "interface_dipole_eV": 0.2}, "definitions": {"valence_offset_eV": "The film's valence edge less the substrate's.", "conduction_offset_eV": "The film's conduction edge less the substrate's.", "work_of_separation_J_per_m2": "The energy to part the interface into two relaxed slabs, with the film still strained.", "shortest_distance_across_A": "The shortest distance between an atom of the substrate and one of the film.", "interface_dipole_eV": "How far joining raises the film's levels against the substrate's, from where a common vacuum level puts them.", "standard_errors": "Rough allowances for tied endings, a field in a slab, charge in r²SCAN's bands or a semimetal's gap on the k-mesh. They aren't statistical, and leave out the method's own error."}, "search": ["the learned potential PET-MAD, with D3's dispersion, relaxed 32 placings, and has a work of separation of 1.46 J/m² for this one", "Th₂N₂Te ends, before relaxing and in one cell of its face, in Th, N at 0.3 Å, Te at 1.3 Å, N at 2.3 Å", "V₂O₅ ends, before relaxing and in one cell of its face, in O, VO at 1.5 Å, O₂ at 2.2 Å, V at 2.8 Å"], "other_endings": [], "bonding": "shortest distance across 2.45 Å (O–Th, the film's atom first); contacts within 1.17 times their covalent radii and 0.7 Å of both atoms' shortest: O–Th 4.7 per nm² at 2.45–2.52 Å", "structure": {"cell_A": [[-6.144, -6.856, 0.0], [6.144, -6.856, 0.0], [0.0, 0.0, 56.0]], "symbols": "Th N Te N Th Th N Te N Th Th N Te N Th Th N Te N Th Th N Te N Th Th N Te N Th Th N Te N Th Th N Te N Th Th N Te N Th Th N Te N Th Th N Te N Th Th N Te N Th Th N Te N Th Th N Te N Th Th N Te N Th O O V O O V O O V O O V O O O O V O O V O O V O O V O O O O V O O V O O V O O V O O O O V O O V O O V O O V O O O O V O O V O O V O O V O O O O V O O V O O V O O V O O O O V O O V O O V O O V O O O O V O O V O O V O O V O O O O V O O V O O V O O V O O O O V O O V O O V O O V O O O O V O O V O O V O O V O O O O V O O V O O V O O V O O", "substrate_atoms": 75, "positions_from_the_learned_potential_A": [[-2.05, -6.55, 7.3], [-0.0, -5.62, 7.38], [4.1, -9.04, 8.36], [-2.05, -5.85, 9.35], [-0.01, -4.73, 9.57], [-0.0, -0.63, 11.07], [-0.0, -6.34, 11.32], [-2.05, -3.19, 12.29], [-0.0, -0.06, 13.27], [-0.0, -5.83, 13.61], [-0.0, -1.76, 14.88], [4.1, -7.53, 15.22], [-2.05, -4.41, 16.2], [-0.0, -1.29, 17.18], [4.1, -7.05, 17.52], [-0.0, -2.99, 18.79], [4.1, -8.75, 19.13], [-2.05, -5.63, 20.11], [-0.0, -2.54, 21.05], [4.09, -8.3, 21.44], [-0.01, -4.17, 22.87], [-2.08, -3.07, 23.06], [-2.05, -6.75, 23.81], [-0.02, -3.42, 24.97], [-2.09, -2.56, 25.34], [2.05, -6.55, 7.3], [4.09, -5.62, 7.38], [-4.09, -9.04, 8.36], [2.05, -5.85, 9.35], [4.09, -4.73, 9.57], [-2.05, -7.48, 11.07], [4.09, -6.34, 11.32], [2.05, -3.19, 12.29], [-2.05, -6.92, 13.27], [4.1, -5.83, 13.61], [-2.05, -8.62, 14.88], [-4.1, -7.53, 15.22], [2.05, -4.41, 16.2], [-2.05, -8.14, 17.18], [-4.1, -7.05, 17.52], [-2.05, -9.84, 18.79], [-4.1, -8.75, 19.13], [2.05, -5.63, 20.11], [-2.05, -9.38, 21.03], [-4.1, -8.3, 21.43], [-2.0, -10.98, 22.87], [2.07, -3.08, 23.04], [2.04, -6.75, 23.77], [-1.91, -10.12, 24.93], [2.07, -2.5, 25.28], [-0.0, -13.41, 7.3], [-4.1, -5.62, 7.38], [0.0, -9.04, 8.36], [-0.0, -12.71, 9.35], [-4.1, -4.73, 9.57], [2.05, -7.48, 11.07], [-4.1, -6.34, 11.32], [0.0, -10.04, 12.29], [2.05, -6.92, 13.27], [-4.1, -5.83, 13.61], [2.05, -8.62, 14.88], [0.0, -7.53, 15.22], [0.0, -11.26, 16.2], [2.05, -8.14, 17.18], [-0.0, -7.05, 17.52], [2.05, -9.84, 18.79], [-0.0, -8.75, 19.13], [-0.0, -12.49, 20.11], [2.05, -9.38, 21.03], [-0.0, -8.24, 21.39], [2.01, -10.99, 22.84], [0.01, -9.81, 23.01], [6.13, -6.84, 23.89], [1.94, -10.17, 24.9], [0.03, -9.12, 25.25], [-1.14, -2.69, 48.7], [1.14, -9.57, 47.3], [-0.75, -2.7, 47.19], [-0.73, -4.42, 46.54], [3.58, -9.57, 46.39], [2.04, -9.57, 45.86], [1.77, -11.28, 45.3], [0.0, -2.7, 44.87], [-0.3, -4.42, 44.32], [-1.82, -4.41, 43.78], [2.5, -9.57, 43.6], [-3.66, -4.46, 42.96], [0.63, -4.41, 42.89], [-1.08, -2.63, 41.39], [-3.34, -4.5, 41.43], [1.1, -9.57, 39.94], [-0.76, -2.69, 39.85], [-0.76, -4.43, 39.19], [3.54, -9.65, 39.09], [2.03, -9.55, 38.51], [1.74, -11.27, 37.95], [-0.05, -2.71, 37.56], [-0.34, -4.43, 37.01], [-1.85, -4.33, 36.43], [2.46, -9.55, 36.32], [-3.7, -4.44, 35.66], [0.59, -4.41, 35.57], [-1.12, -2.63, 34.08], [-3.37, -4.5, 34.12], [1.08, -9.56, 32.6], [-0.79, -2.64, 32.56], [-0.72, -4.4, 31.93], [3.55, -9.57, 31.73], [2.02, -9.56, 31.2], [1.71, -11.26, 30.59], [-0.05, -2.66, 30.26], [-0.34, -4.4, 29.82], [-1.92, -4.43, 29.38], [2.44, -9.53, 29.02], [-3.57, -4.38, 28.42], [0.5, -4.36, 28.33], [-2.83, -4.29, 26.98], [5.0, -6.12, 48.7], [1.14, -6.14, 47.3], [5.4, -6.13, 47.19], [-0.73, -0.99, 46.54], [3.58, -6.14, 46.39], [2.04, -6.14, 45.86], [1.77, -7.85, 45.3], [0.0, -12.99, 44.87], [-0.3, -0.99, 44.32], [4.32, -7.84, 43.78], [2.5, -6.15, 43.6], [2.49, -7.89, 42.96], [0.63, -0.98, 42.89], [5.06, -6.06, 41.39], [2.81, -7.92, 41.43], [1.1, -6.14, 39.94], [5.39, -6.12, 39.85], [-0.76, -1.0, 39.19], [3.54, -6.22, 39.09], [2.03, -6.12, 38.51], [1.74, -7.84, 37.95], [-0.05, -13.0, 37.56], [-0.34, -1.0, 37.01], [4.29, -7.76, 36.43], [2.46, -6.12, 36.32], [2.45, -7.87, 35.66], [0.59, -0.98, 35.57], [5.03, -6.06, 34.08], [2.77, -7.92, 34.12], [1.09, -6.18, 32.66], [5.32, -6.08, 32.55], [-0.77, -0.94, 31.85], [3.53, -6.14, 31.73], [1.98, -6.14, 31.24], [1.72, -7.85, 30.6], [-0.05, -12.95, 30.11], [-0.37, -0.97, 29.69], [4.27, -7.83, 29.09], [2.39, -6.12, 28.96], [2.38, -7.83, 28.4], [0.6, -1.06, 28.22], [2.83, -7.9, 26.82], [-1.14, -9.55, 48.7], [1.14, -2.71, 47.3], [-0.75, -9.56, 47.19], [-0.73, -11.28, 46.54], [-2.56, -9.57, 46.39], [2.04, -2.71, 45.86], [1.77, -4.42, 45.3], [0.0, -9.56, 44.87], [-0.3, -11.27, 44.32], [-1.82, -11.27, 43.78], [-3.65, -9.57, 43.6], [2.49, -4.46, 42.96], [0.63, -11.27, 42.89], [-1.08, -9.49, 41.39], [2.81, -4.5, 41.43], [1.1, -2.72, 39.94], [-0.76, -9.54, 39.85], [-0.76, -11.29, 39.19], [-2.6, -9.65, 39.09], [2.03, -2.69, 38.51], [1.74, -4.41, 37.95], [-0.05, -9.57, 37.56], [-0.34, -11.29, 37.01], [-1.85, -11.19, 36.43], [-3.68, -9.55, 36.32], [2.45, -4.44, 35.66], [0.59, -11.27, 35.57], [-1.12, -9.49, 34.08], [2.77, -4.5, 34.12], [1.09, -2.65, 32.64], [-0.8, -9.54, 32.56], [-0.8, -11.26, 31.92], [-2.6, -9.55, 31.75], [2.01, -2.68, 31.22], [1.72, -4.42, 30.68], [-0.08, -9.58, 30.16], [-0.3, -11.26, 29.51], [-1.84, -11.28, 28.95], [-3.71, -9.56, 29.08], [2.37, -4.4, 28.43], [0.67, -11.18, 28.09], [2.55, -4.32, 26.83], [-1.14, -6.12, 48.7], [-5.0, -6.14, 47.3], [-0.75, -6.13, 47.19], [-0.73, -7.85, 46.54], [-2.56, -6.14, 46.39], [-4.1, -6.14, 45.86], [-4.38, -7.85, 45.3], [0.0, -6.13, 44.87], [-0.3, -7.84, 44.32], [-1.82, -7.84, 43.78], [-3.65, -6.15, 43.6], [-3.66, -7.89, 42.96], [0.63, -7.84, 42.89], [-1.08, -6.06, 41.39], [-3.34, -7.92, 41.43], [-5.04, -6.14, 39.94], [-0.76, -6.12, 39.85], [-0.76, -7.86, 39.19], [-2.6, -6.22, 39.09], [-4.11, -6.12, 38.51], [-4.4, -7.84, 37.95], [-0.05, -6.14, 37.56], [-0.34, -7.86, 37.01], [-1.85, -7.76, 36.43], [-3.68, -6.12, 36.32], [-3.7, -7.87, 35.66], [0.59, -7.84, 35.57], [-1.12, -6.06, 34.08], [-3.37, -7.92, 34.12], [-5.07, -6.12, 32.61], [-0.81, -6.11, 32.56], [-0.77, -7.84, 31.87], [-2.6, -6.1, 31.74], [-4.15, -6.1, 31.22], [-4.4, -7.81, 30.62], [-0.01, -6.15, 30.23], [-0.35, -7.85, 29.71], [-1.9, -7.8, 29.24], [-3.74, -6.11, 28.94], [-3.72, -7.82, 28.47], [0.52, -7.9, 28.16], [-3.19, -7.87, 26.92]], "relaxed_positions_A": [[-2.05, -6.55, 7.3], [-0.0, -5.62, 7.38], [4.1, -9.04, 8.36], [-2.05, -5.85, 9.35], [-0.01, -4.73, 9.57], [-0.0, -0.63, 11.07], [-0.0, -6.34, 11.32], [-2.05, -3.19, 12.29], [0.0, -0.06, 13.27], [0.0, -5.83, 13.61], [0.0, -1.76, 14.88], [4.1, -7.53, 15.22], [-2.05, -4.41, 16.2], [0.0, -1.29, 17.18], [4.1, -7.05, 17.52], [0.0, -2.99, 18.79], [4.1, -8.75, 19.13], [-2.05, -5.63, 20.11], [-0.01, -2.52, 21.07], [4.09, -8.28, 21.43], [-0.02, -4.19, 22.8], [-2.07, -3.1, 23.04], [-2.05, -6.79, 23.9], [-0.02, -3.46, 24.96], [-2.09, -2.62, 25.31], [2.05, -6.55, 7.3], [4.09, -5.62, 7.38], [-4.09, -9.04, 8.36], [2.05, -5.85, 9.35], [4.09, -4.73, 9.57], [-2.05, -7.48, 11.07], [4.09, -6.34, 11.32], [2.05, -3.19, 12.29], [-2.05, -6.92, 13.27], [4.1, -5.83, 13.61], [-2.05, -8.62, 14.88], [-4.1, -7.53, 15.22], [2.05, -4.41, 16.2], [-2.05, -8.14, 17.18], [-4.1, -7.05, 17.52], [-2.05, -9.84, 18.79], [-4.1, -8.75, 19.13], [2.05, -5.63, 20.11], [-2.05, -9.37, 21.06], [-4.1, -8.28, 21.42], [-2.02, -11.01, 22.79], [2.05, -3.11, 23.02], [2.03, -6.79, 23.88], [-1.97, -10.19, 24.92], [2.05, -2.58, 25.26], [-0.0, -13.41, 7.3], [-4.1, -5.62, 7.38], [0.0, -9.04, 8.36], [-0.0, -12.71, 9.35], [-4.1, -4.73, 9.57], [2.05, -7.48, 11.07], [-4.1, -6.34, 11.32], [0.0, -10.04, 12.29], [2.05, -6.92, 13.27], [-4.1, -5.83, 13.61], [2.05, -8.62, 14.88], [0.0, -7.53, 15.22], [0.0, -11.26, 16.2], [2.05, -8.14, 17.18], [0.0, -7.05, 17.52], [2.05, -9.84, 18.79], [0.0, -8.75, 19.13], [0.0, -12.49, 20.11], [2.04, -9.37, 21.06], [-0.0, -8.23, 21.4], [2.01, -11.01, 22.78], [-0.01, -9.87, 23.03], [6.13, -6.85, 23.99], [1.95, -10.22, 24.91], [0.0, -9.25, 25.23], [-1.15, -2.7, 48.75], [1.13, -9.57, 47.35], [-0.76, -2.71, 47.25], [-0.73, -4.42, 46.59], [3.57, -9.57, 46.44], [2.03, -9.57, 45.92], [1.76, -11.28, 45.35], [-0.01, -2.71, 44.92], [-0.3, -4.42, 44.37], [-1.83, -4.42, 43.84], [2.49, -9.58, 43.66], [-3.67, -4.46, 43.01], [0.62, -4.42, 42.94], [-1.09, -2.63, 41.45], [-3.34, -4.5, 41.49], [1.09, -9.58, 40.0], [-0.77, -2.69, 39.91], [-0.77, -4.44, 39.25], [3.54, -9.65, 39.14], [2.02, -9.55, 38.56], [1.73, -11.27, 38.01], [-0.05, -2.72, 37.61], [-0.35, -4.44, 37.06], [-1.86, -4.34, 36.48], [2.46, -9.56, 36.37], [-3.7, -4.44, 35.71], [0.58, -4.42, 35.63], [-1.13, -2.63, 34.13], [-3.38, -4.5, 34.17], [1.09, -9.57, 32.66], [-0.78, -2.65, 32.61], [-0.72, -4.4, 31.99], [3.57, -9.55, 31.8], [2.03, -9.56, 31.25], [1.73, -11.26, 30.65], [-0.02, -2.67, 30.34], [-0.34, -4.4, 29.88], [-1.9, -4.41, 29.42], [2.45, -9.53, 29.11], [-3.58, -4.39, 28.48], [0.52, -4.38, 28.4], [-2.89, -4.29, 27.02], [4.99, -6.13, 48.75], [1.13, -6.14, 47.35], [5.39, -6.13, 47.25], [-0.73, -1.0, 46.59], [3.57, -6.14, 46.44], [2.03, -6.14, 45.92], [1.76, -7.86, 45.35], [-0.01, -12.99, 44.92], [-0.3, -0.99, 44.37], [4.31, -7.85, 43.84], [2.49, -6.15, 43.66], [2.48, -7.89, 43.01], [0.62, -0.99, 42.94], [5.05, -6.06, 41.45], [2.8, -7.93, 41.49], [1.09, -6.15, 40.0], [5.38, -6.12, 39.91], [-0.77, -1.01, 39.25], [3.54, -6.23, 39.14], [2.02, -6.13, 38.56], [1.73, -7.84, 38.01], [-0.05, -13.0, 37.61], [-0.35, -1.01, 37.06], [4.29, -7.77, 36.48], [2.46, -6.13, 36.37], [2.44, -7.87, 35.71], [0.58, -0.99, 35.63], [5.02, -6.06, 34.13], [2.76, -7.93, 34.17], [1.1, -6.16, 32.72], [5.34, -6.08, 32.61], [-0.75, -0.94, 31.93], [3.55, -6.14, 31.8], [2.0, -6.14, 31.3], [1.72, -7.85, 30.68], [-0.02, -12.94, 30.21], [-0.34, -0.97, 29.77], [4.28, -7.83, 29.2], [2.41, -6.12, 29.06], [2.44, -7.83, 28.47], [0.6, -1.04, 28.3], [2.9, -7.92, 26.91], [-1.15, -9.55, 48.75], [1.13, -2.71, 47.35], [-0.76, -9.56, 47.25], [-0.73, -11.28, 46.59], [-2.57, -9.57, 46.44], [2.03, -2.72, 45.92], [1.76, -4.43, 45.35], [-0.01, -9.56, 44.92], [-0.3, -11.28, 44.37], [-1.83, -11.27, 43.84], [-3.66, -9.58, 43.66], [2.48, -4.46, 43.01], [0.62, -11.27, 42.94], [-1.09, -9.49, 41.45], [2.8, -4.5, 41.49], [1.09, -2.72, 40.0], [-0.77, -9.55, 39.91], [-0.77, -11.29, 39.25], [-2.61, -9.65, 39.14], [2.02, -2.7, 38.56], [1.73, -4.42, 38.01], [-0.05, -9.58, 37.61], [-0.35, -11.29, 37.06], [-1.86, -11.19, 36.48], [-3.69, -9.56, 36.37], [2.44, -4.44, 35.71], [0.58, -11.27, 35.63], [-1.13, -9.49, 34.13], [2.76, -4.5, 34.17], [1.1, -2.66, 32.7], [-0.79, -9.54, 32.61], [-0.79, -11.26, 31.96], [-2.59, -9.54, 31.81], [2.02, -2.68, 31.28], [1.73, -4.41, 30.74], [-0.05, -9.57, 30.25], [-0.29, -11.25, 29.61], [-1.82, -11.27, 29.02], [-3.7, -9.56, 29.13], [2.4, -4.41, 28.49], [0.67, -11.18, 28.18], [2.57, -4.34, 26.89], [-1.15, -6.13, 48.75], [-5.01, -6.14, 47.35], [-0.76, -6.13, 47.25], [-0.73, -7.85, 46.59], [-2.57, -6.14, 46.44], [-4.11, -6.14, 45.92], [-4.38, -7.86, 45.35], [-0.01, -6.14, 44.92], [-0.3, -7.85, 44.37], [-1.83, -7.85, 43.84], [-3.66, -6.15, 43.66], [-3.67, -7.89, 43.01], [0.62, -7.84, 42.94], [-1.09, -6.06, 41.45], [-3.34, -7.93, 41.49], [-5.05, -6.15, 40.0], [-0.77, -6.12, 39.91], [-0.77, -7.87, 39.25], [-2.61, -6.23, 39.14], [-4.12, -6.13, 38.56], [-4.41, -7.84, 38.01], [-0.05, -6.15, 37.61], [-0.35, -7.87, 37.06], [-1.86, -7.77, 36.48], [-3.69, -6.13, 36.37], [-3.7, -7.87, 35.71], [0.58, -7.84, 35.63], [-1.13, -6.06, 34.13], [-3.38, -7.93, 34.17], [-5.05, -6.1, 32.67], [-0.79, -6.11, 32.61], [-0.75, -7.84, 31.94], [-2.58, -6.1, 31.8], [-4.13, -6.1, 31.27], [-4.4, -7.81, 30.68], [-0.0, -6.14, 30.32], [-0.33, -7.84, 29.78], [-1.87, -7.82, 29.26], [-3.72, -6.11, 29.02], [-3.69, -7.83, 28.52], [0.57, -7.87, 28.26], [-3.23, -7.9, 26.96]], "largest_force_eV_per_A": 0.06}, "notes_on_the_results": {"warnings": ["The slab of Th₂N₂Te carries a field, by which its levels are put 0.36 eV higher at the interface than in its middle. The values are less sure for that.", "In r²SCAN's narrower gaps the two crystals' bands overlap, so charge that passes between them may make the offsets too small."]}, "run_times": ["structure search with the learned potential PET-MAD and D3 (243 atoms): 537 s on 16 vCPUs (AMD EPYC).", "r²SCAN+rVV10 potentials and edges of a bulk crystal in our DFT code, 2 runs (5 to 14 atoms): 4 to 6 s each on 16 vCPUs (AMD EPYC).", "HSE06 band edges of a bulk crystal in our DFT code, 2 runs (5 to 14 atoms): 9 to 11 s each on 16 vCPUs (AMD EPYC).", "r²SCAN+rVV10 relaxation of a slab in our DFT code, 3 runs (75 to 243 atoms): 80 to 755 s each on 16 vCPUs (Intel Xeon).", "r²SCAN+rVV10 single point of a slab in our DFT code, 3 runs (75 to 243 atoms): 31 to 240 s each on 16 vCPUs (Intel Xeon)."]}